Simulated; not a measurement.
{"series": "Thermal ALD from Mo((CH3)3CN)2(N(CH3)2)2 and Si2H6", "what_changes": "the film or its face", "about": "These values are gathered from the members' own records, and the series may have further members that aren't given here. A pair of members is compared in the methods that have both. The methods disagree on it if two put it in opposite orders, each by more than any stated margin, and it's otherwise too close to tell if one is within that margin. Signs are counted likewise. A percentage is null where the mean size is within the margin. Agreement between methods doesn't show that they're right.", "quantities": [{"quantity": "the lowest temperature at which the precursor by itself goes on depositing its metal, or a carbide, nitride, oxide or phosphide of it, in K", "methods_and_checks": ["Our own mean-field simulations of thermal ALD on one face of the film, every 25 °C from 50 to 650 °C, with rate constants from plane-wave DFT: rev-vdW-DF2's structures and vibrations, and each functional's single points. Doses are 10 Pa of the precursor for 2 s and 100 Pa of each co-reactant for 10 s. optB88-vdW is close kin to rev-vdW-DF2, and RPBE has no dispersion, which can give a molecule a false barrier to landing. The model has only the film's own surface and buries free carbon only where a quantity says so, so it can miss the decomposition that ends a real window. It assumes that by-products never return, so that an uphill cycle can run, that a dose of Si or B limits itself, and that just one layer of a compound film can react in a cycle, and mixes freely. It also assumes that H and a co-reactant's own species don't crowd the precursor's, though in DFT's layers they do. Many windows rest on that, so a note gives rev-vdW-DF2's value with shared crowding where it differs. Each cycle has its own list of steps, whose choice can change a carbon-bearing precursor's growth hundreds of times, and decide whether there is any. A full layer can jam, since a step's products need their whole size in it, which can give a false lack of growth. Growth can be very sensitive to those sizes: making one residue 7% smaller cut one cycle's a hundredfold, and giving fragments that differ only in H their own sizes, in place of one, moved some onsets by over 200 K, in several functionals alike. Growth counts as the film's where it's near its composition, the precursor doesn't go on depositing with its residues, and no one foreign solid stays favoured, with over one atom a nm² of its foreign elements on the face, through all the doses (in unlimited growth, the precursor's) of the last cycle, or of most of the last ones where they swing. One usually is after some dose, so a real film may be impure. Growth doesn't count as self-limited where a longer dose of the precursor, or of a co-reactant with Al or Zn, was found to raise the deposit steeply, to several layers. All four functionals put every checked deposition from a halide, a carbonyl or RuO4 too far uphill, by about half of its enthalpy's mean size, so a lack of growth, or etching, may be false even where they agree. This model missed our pass mark against published processes (70% of each outcome right, and temperatures within 50 K, better than guessing their median and 75% in order). So did an earlier version, whose cases guided its changes. It ran at its own doses, on flat faces, and is fitted to no case, but wasn't built blind to any. Growth counted, self-limited or not, at any temperature that the paper tried, unless one foreign solid stayed favoured. The figures are rev-vdW-DF2's. Its new cases are too few for a pass. Of 6 processes that grew the metal, it grew it in 3, but all of those are just old cases with one more dose. In 6 that grew an oxide or a nitride, it grew no metal, but nothing else either. For 7 precursors, its temperatures of decomposition were a mean 219 K from the published ones (42% of the absolute temperature; +162 K with its sign), or 120 K (23%; +40 K) if their carbon can become graphite, against 85 K for guessing their median. Many of the published ones are only upper bounds, and one is disputed. On the old cases, which are no test of the changes, it grew the metal in 19 of the 24 that did (RPBE in 4, and rev-vdW-DF2 in 2 if every adsorbate crowds every other), and wrongly in 3 of the 11 that didn't. It was off by 78 K (16%; +58 K) in 18 lowest reported temperatures of growth, against 47 K for guessing, and by 267 K (50%; +255 K) in 8 of decomposition, or 126 K (24%; +37 K) with graphite, against 86 K. Temperatures outside 50 to 650 °C count as those ends, and without graphite 9 of the 15 precursors didn't decompose below 650 °C. Most of the processes that grew the metal burn the ligands of Ru, Rh or Ir, and none confirms the model's growth from a chloride, or of a silicide or an aluminide. The model also missed our pass mark on published processes for Co, Cu, Ni, Pt, W and four nitrides, with no silicide or aluminide among them. They were listed beforehand, but the model was then changed after runs on closely related cycles, and a few weren't calculated. In rev-vdW-DF2 it grew the metal in 13 of 15 that did (7 if every adsorbate crowds every other, and 4 in RPBE), though two of those were only a Cu precursor's own decomposition. The count stayed at 13 until more of nitrogen's steps were added, which made it 14, but that came after these results had been seen, so the gain is no test. It grew the metal in just 2 of 12 more that had been set aside as poorer tests. It grew a conducting nitride in 2 of 10 that did, and only from 450 °C. Of 28 that gave an oxide, another nitride or nothing, it wrongly grew the conductor in 11 (4 with that crowding), and nothing in 14. With O₂ or O₃ as the only co-reactant, all 12 processes of Co, Cu, Ni and W really gave oxides, but it gave the metal in 7. It was off by a mean 122 K (23% of the absolute temperature; +89 K with its sign) in 11 lowest reported temperatures of growth, most of all on the nitrides, against 79 K for guessing their median. In 11 temperatures of decomposition, many only bounds and none on Cu or Ni, it was off by 264 K (51%; +264 K), or 135 K (26%; +84 K) with graphite, against 66 K. Those figures count as 650 °C the 2 that didn't grow below that, and the 7 that didn't decompose (1 with graphite)."], "members": [{"member": "Mo(110)", "note": "No temperature can be given in rev-vdW-DF2, r²SCAN+rVV10, optB88-vdW and RPBE. The precursor's carbon has no sink in the model's main runs, so any that stays shuts the face, and limits the growth by assumption. A lack of deposition by the precursor alone, or a window's upper end, is therefore no sign that it's stable. In the other limit, if its carbon can also become graphite with no barrier, which may be too easy, the precursor alone first goes on depositing at 550 °C in rev-vdW-DF2. Only bare C atoms and chains become graphite, so any other fragments can jam the face, and delay that by over 100 K. Near or below the simulated amounts of C*, DFT's layers rebuild the face or react, so their saturation is unsure, and a real face may go on reacting."}, {"member": "Mo(111)", "note": "No temperature can be given in rev-vdW-DF2, r²SCAN+rVV10, optB88-vdW and RPBE. With shared crowding, 498 K. The precursor's carbon has no sink in the model's main runs, so any that stays shuts the face, and limits the growth by assumption. A lack of deposition by the precursor alone, or a window's upper end, is therefore no sign that it's stable. In the other limit, if its carbon can also become graphite with no barrier, which may be too easy, the precursor alone first goes on depositing at 225 °C in rev-vdW-DF2. Only bare C atoms and chains become graphite, so any other fragments can jam the face, and delay that by over 100 K."}, {"member": "Mo(321)", "note": "No temperature can be given in rev-vdW-DF2, r²SCAN+rVV10, optB88-vdW and RPBE. In the model all sites are alike, and each fragment and top has the best place that was found, so on this face every site can act as the step's edge, and the terraces have no paths of their own. The precursor's carbon has no sink in the model's main runs, so any that stays shuts the face, and limits the growth by assumption. A lack of deposition by the precursor alone, or a window's upper end, is therefore no sign that it's stable. In the other limit, if its carbon can also become graphite with no barrier, which may be too easy, the precursor alone first goes on depositing at 325 °C in rev-vdW-DF2. Only bare C atoms and chains become graphite, so any other fragments can jam the face, and delay that by over 100 K. Near or below the simulated amounts of C*, DFT's layers rebuild the face or react, so their saturation is unsure, and a real face may go on reacting."}, {"member": "Mo₃Si(110)", "note": "No temperature can be given in RPBE. With shared crowding, 523 K. Any metal from the precursor by itself grows at this compound face's rates, though it would soon cover the face, so such growth may be false. The precursor's carbon has no sink in the model's main runs, so any that stays shuts the face, and limits the growth by assumption. A lack of deposition by the precursor alone, or a window's upper end, is therefore no sign that it's stable. In the other limit, if its carbon can also become graphite with no barrier, which may be too easy, the precursor alone first goes on depositing at 250 °C in rev-vdW-DF2. Only bare C atoms and chains become graphite, so any other fragments can jam the face, and delay that by over 100 K. Near or below the simulated amounts of N*, DFT's layers rebuild the face or react, so their saturation is unsure, and a real face may go on reacting.", "rev-vdW-DF2": 548.0, "optB88-vdW": 573.0}, {"member": "Mo₅Si₃(110)", "note": "No temperature can be given in RPBE. Any metal from the precursor by itself grows at this compound face's rates, though it would soon cover the face, so such growth may be false. The precursor's carbon has no sink in the model's main runs, so any that stays shuts the face, and limits the growth by assumption. A lack of deposition by the precursor alone, or a window's upper end, is therefore no sign that it's stable. In the other limit, if its carbon can also become graphite with no barrier, which may be too easy, the precursor alone first goes on depositing at 475 °C in rev-vdW-DF2. Only bare C atoms and chains become graphite, so any other fragments can jam the face, and delay that by over 100 K. Near or below the simulated amounts of N*, DFT's layers rebuild the face or react, so their saturation is unsure, and a real face may go on reacting.", "rev-vdW-DF2": 748.0, "optB88-vdW": 798.0}, {"member": "hexagonal MoSi₂(10-11)", "note": "No temperature can be given in RPBE. Any metal from the precursor by itself grows at this compound face's rates, though it would soon cover the face, so such growth may be false. The precursor's carbon has no sink in the model's main runs, so any that stays shuts the face, and limits the growth by assumption. A lack of deposition by the precursor alone, or a window's upper end, is therefore no sign that it's stable. In the other limit, if its carbon can also become graphite with no barrier, which may be too easy, the precursor alone first goes on depositing at 550 °C in rev-vdW-DF2. Only bare C atoms and chains become graphite, so any other fragments can jam the face, and delay that by over 100 K. Near or below the simulated amounts of N*, DFT's layers rebuild the face or react, so their saturation is unsure, and a real face may go on reacting.", "r²SCAN+rVV10": 923.0}, {"member": "tetragonal MoSi₂(110)", "note": "No temperature can be given in rev-vdW-DF2, r²SCAN+rVV10 and RPBE. With shared crowding, 923 K. Any metal from the precursor by itself grows at this compound face's rates, though it would soon cover the face, so such growth may be false. The precursor's carbon has no sink in the model's main runs, so any that stays shuts the face, and limits the growth by assumption. A lack of deposition by the precursor alone, or a window's upper end, is therefore no sign that it's stable. In the other limit, if its carbon can also become graphite with no barrier, which may be too easy, the precursor alone first goes on depositing at 400 °C in rev-vdW-DF2. Only bare C atoms and chains become graphite, so any other fragments can jam the face, and delay that by over 100 K. Near or below the simulated amounts of N*, DFT's layers rebuild the face or react, so their saturation is unsure, and a real face may go on reacting.", "optB88-vdW": 898.0}, {"member": "tetragonal MoSi₂(112)", "note": "No temperature can be given in RPBE. With shared crowding, 573 K. Any metal from the precursor by itself grows at this compound face's rates, though it would soon cover the face, so such growth may be false. The precursor's carbon has no sink in the model's main runs, so any that stays shuts the face, and limits the growth by assumption. A lack of deposition by the precursor alone, or a window's upper end, is therefore no sign that it's stable. In the other limit, if its carbon can also become graphite with no barrier, which may be too easy, the precursor alone first goes on depositing at 500 °C in rev-vdW-DF2. Only bare C atoms and chains become graphite, so any other fragments can jam the face, and delay that by over 100 K. Near or below the simulated amounts of N*, DFT's layers rebuild the face or react, so their saturation is unsure, and a real face may go on reacting.", "rev-vdW-DF2": 773.0, "r²SCAN+rVV10": 523.0, "optB88-vdW": 798.0}]}, {"quantity": "the lowest temperature at which one dose of the precursor by itself leaves a C atom a nm² in broken ligands, in K", "methods_and_checks": ["Our own mean-field simulations of thermal ALD on one face of the film, every 25 °C from 50 to 650 °C, with rate constants from plane-wave DFT: rev-vdW-DF2's structures and vibrations, and each functional's single points. Doses are 10 Pa of the precursor for 2 s and 100 Pa of each co-reactant for 10 s. optB88-vdW is close kin to rev-vdW-DF2, and RPBE has no dispersion, which can give a molecule a false barrier to landing. The model has only the film's own surface and buries free carbon only where a quantity says so, so it can miss the decomposition that ends a real window. It assumes that by-products never return, so that an uphill cycle can run, that a dose of Si or B limits itself, and that just one layer of a compound film can react in a cycle, and mixes freely. It also assumes that H and a co-reactant's own species don't crowd the precursor's, though in DFT's layers they do. Many windows rest on that, so a note gives rev-vdW-DF2's value with shared crowding where it differs. Each cycle has its own list of steps, whose choice can change a carbon-bearing precursor's growth hundreds of times, and decide whether there is any. A full layer can jam, since a step's products need their whole size in it, which can give a false lack of growth. Growth can be very sensitive to those sizes: making one residue 7% smaller cut one cycle's a hundredfold, and giving fragments that differ only in H their own sizes, in place of one, moved some onsets by over 200 K, in several functionals alike. Growth counts as the film's where it's near its composition, the precursor doesn't go on depositing with its residues, and no one foreign solid stays favoured, with over one atom a nm² of its foreign elements on the face, through all the doses (in unlimited growth, the precursor's) of the last cycle, or of most of the last ones where they swing. One usually is after some dose, so a real film may be impure. Growth doesn't count as self-limited where a longer dose of the precursor, or of a co-reactant with Al or Zn, was found to raise the deposit steeply, to several layers. All four functionals put every checked deposition from a halide, a carbonyl or RuO4 too far uphill, by about half of its enthalpy's mean size, so a lack of growth, or etching, may be false even where they agree. This model missed our pass mark against published processes (70% of each outcome right, and temperatures within 50 K, better than guessing their median and 75% in order). So did an earlier version, whose cases guided its changes. It ran at its own doses, on flat faces, and is fitted to no case, but wasn't built blind to any. Growth counted, self-limited or not, at any temperature that the paper tried, unless one foreign solid stayed favoured. The figures are rev-vdW-DF2's. Its new cases are too few for a pass. Of 6 processes that grew the metal, it grew it in 3, but all of those are just old cases with one more dose. In 6 that grew an oxide or a nitride, it grew no metal, but nothing else either. For 7 precursors, its temperatures of decomposition were a mean 219 K from the published ones (42% of the absolute temperature; +162 K with its sign), or 120 K (23%; +40 K) if their carbon can become graphite, against 85 K for guessing their median. Many of the published ones are only upper bounds, and one is disputed. On the old cases, which are no test of the changes, it grew the metal in 19 of the 24 that did (RPBE in 4, and rev-vdW-DF2 in 2 if every adsorbate crowds every other), and wrongly in 3 of the 11 that didn't. It was off by 78 K (16%; +58 K) in 18 lowest reported temperatures of growth, against 47 K for guessing, and by 267 K (50%; +255 K) in 8 of decomposition, or 126 K (24%; +37 K) with graphite, against 86 K. Temperatures outside 50 to 650 °C count as those ends, and without graphite 9 of the 15 precursors didn't decompose below 650 °C. Most of the processes that grew the metal burn the ligands of Ru, Rh or Ir, and none confirms the model's growth from a chloride, or of a silicide or an aluminide. The model also missed our pass mark on published processes for Co, Cu, Ni, Pt, W and four nitrides, with no silicide or aluminide among them. They were listed beforehand, but the model was then changed after runs on closely related cycles, and a few weren't calculated. In rev-vdW-DF2 it grew the metal in 13 of 15 that did (7 if every adsorbate crowds every other, and 4 in RPBE), though two of those were only a Cu precursor's own decomposition. The count stayed at 13 until more of nitrogen's steps were added, which made it 14, but that came after these results had been seen, so the gain is no test. It grew the metal in just 2 of 12 more that had been set aside as poorer tests. It grew a conducting nitride in 2 of 10 that did, and only from 450 °C. Of 28 that gave an oxide, another nitride or nothing, it wrongly grew the conductor in 11 (4 with that crowding), and nothing in 14. With O₂ or O₃ as the only co-reactant, all 12 processes of Co, Cu, Ni and W really gave oxides, but it gave the metal in 7. It was off by a mean 122 K (23% of the absolute temperature; +89 K with its sign) in 11 lowest reported temperatures of growth, most of all on the nitrides, against 79 K for guessing their median. In 11 temperatures of decomposition, many only bounds and none on Cu or Ni, it was off by 264 K (51%; +264 K), or 135 K (26%; +84 K) with graphite, against 66 K. Those figures count as 650 °C the 2 that didn't grow below that, and the 7 that didn't decompose (1 with graphite)."], "members": [{"member": "Mo(110)", "note": "None up to 923 K in RPBE. Perhaps lower in rev-vdW-DF2, r²SCAN+rVV10 and optB88-vdW. The precursor's carbon has no sink in the model's main runs, so any that stays shuts the face, and limits the growth by assumption. A lack of deposition by the precursor alone, or a window's upper end, is therefore no sign that it's stable. In the other limit, if its carbon can also become graphite with no barrier, which may be too easy, the precursor alone first goes on depositing at 550 °C in rev-vdW-DF2. Only bare C atoms and chains become graphite, so any other fragments can jam the face, and delay that by over 100 K. Near or below the simulated amounts of C*, DFT's layers rebuild the face or react, so their saturation is unsure, and a real face may go on reacting.", "rev-vdW-DF2": 323.0, "r²SCAN+rVV10": 323.0, "optB88-vdW": 323.0}, {"member": "Mo(111)", "note": "None up to 923 K in RPBE. Perhaps lower in rev-vdW-DF2, r²SCAN+rVV10 and optB88-vdW. The precursor's carbon has no sink in the model's main runs, so any that stays shuts the face, and limits the growth by assumption. A lack of deposition by the precursor alone, or a window's upper end, is therefore no sign that it's stable. In the other limit, if its carbon can also become graphite with no barrier, which may be too easy, the precursor alone first goes on depositing at 225 °C in rev-vdW-DF2. Only bare C atoms and chains become graphite, so any other fragments can jam the face, and delay that by over 100 K.", "rev-vdW-DF2": 323.0, "r²SCAN+rVV10": 323.0, "optB88-vdW": 323.0}, {"member": "Mo(321)", "note": "Perhaps lower in rev-vdW-DF2, r²SCAN+rVV10, optB88-vdW and RPBE. In the model all sites are alike, and each fragment and top has the best place that was found, so on this face every site can act as the step's edge, and the terraces have no paths of their own. The precursor's carbon has no sink in the model's main runs, so any that stays shuts the face, and limits the growth by assumption. A lack of deposition by the precursor alone, or a window's upper end, is therefore no sign that it's stable. In the other limit, if its carbon can also become graphite with no barrier, which may be too easy, the precursor alone first goes on depositing at 325 °C in rev-vdW-DF2. Only bare C atoms and chains become graphite, so any other fragments can jam the face, and delay that by over 100 K. Near or below the simulated amounts of C*, DFT's layers rebuild the face or react, so their saturation is unsure, and a real face may go on reacting.", "rev-vdW-DF2": 323.0, "r²SCAN+rVV10": 323.0, "optB88-vdW": 323.0, "RPBE": 323.0}, {"member": "Mo₃Si(110)", "note": "None up to 923 K in RPBE. Perhaps lower in rev-vdW-DF2. Any metal from the precursor by itself grows at this compound face's rates, though it would soon cover the face, so such growth may be false. The precursor's carbon has no sink in the model's main runs, so any that stays shuts the face, and limits the growth by assumption. A lack of deposition by the precursor alone, or a window's upper end, is therefore no sign that it's stable. In the other limit, if its carbon can also become graphite with no barrier, which may be too easy, the precursor alone first goes on depositing at 250 °C in rev-vdW-DF2. Only bare C atoms and chains become graphite, so any other fragments can jam the face, and delay that by over 100 K. Near or below the simulated amounts of N*, DFT's layers rebuild the face or react, so their saturation is unsure, and a real face may go on reacting.", "rev-vdW-DF2": 323.0, "r²SCAN+rVV10": 348.0, "optB88-vdW": 348.0}, {"member": "Mo₅Si₃(110)", "note": "None up to 923 K in RPBE. Perhaps lower in rev-vdW-DF2, r²SCAN+rVV10 and optB88-vdW. Any metal from the precursor by itself grows at this compound face's rates, though it would soon cover the face, so such growth may be false. The precursor's carbon has no sink in the model's main runs, so any that stays shuts the face, and limits the growth by assumption. A lack of deposition by the precursor alone, or a window's upper end, is therefore no sign that it's stable. In the other limit, if its carbon can also become graphite with no barrier, which may be too easy, the precursor alone first goes on depositing at 475 °C in rev-vdW-DF2. Only bare C atoms and chains become graphite, so any other fragments can jam the face, and delay that by over 100 K. Near or below the simulated amounts of N*, DFT's layers rebuild the face or react, so their saturation is unsure, and a real face may go on reacting.", "rev-vdW-DF2": 323.0, "r²SCAN+rVV10": 323.0, "optB88-vdW": 323.0}, {"member": "hexagonal MoSi₂(10-11)", "note": "None up to 923 K in RPBE. Perhaps lower in rev-vdW-DF2, r²SCAN+rVV10 and optB88-vdW. Any metal from the precursor by itself grows at this compound face's rates, though it would soon cover the face, so such growth may be false. The precursor's carbon has no sink in the model's main runs, so any that stays shuts the face, and limits the growth by assumption. A lack of deposition by the precursor alone, or a window's upper end, is therefore no sign that it's stable. In the other limit, if its carbon can also become graphite with no barrier, which may be too easy, the precursor alone first goes on depositing at 550 °C in rev-vdW-DF2. Only bare C atoms and chains become graphite, so any other fragments can jam the face, and delay that by over 100 K. Near or below the simulated amounts of N*, DFT's layers rebuild the face or react, so their saturation is unsure, and a real face may go on reacting.", "rev-vdW-DF2": 323.0, "r²SCAN+rVV10": 323.0, "optB88-vdW": 323.0}, {"member": "tetragonal MoSi₂(110)", "note": "None up to 923 K in RPBE. Perhaps lower in rev-vdW-DF2, r²SCAN+rVV10 and optB88-vdW. Any metal from the precursor by itself grows at this compound face's rates, though it would soon cover the face, so such growth may be false. The precursor's carbon has no sink in the model's main runs, so any that stays shuts the face, and limits the growth by assumption. A lack of deposition by the precursor alone, or a window's upper end, is therefore no sign that it's stable. In the other limit, if its carbon can also become graphite with no barrier, which may be too easy, the precursor alone first goes on depositing at 400 °C in rev-vdW-DF2. Only bare C atoms and chains become graphite, so any other fragments can jam the face, and delay that by over 100 K. Near or below the simulated amounts of N*, DFT's layers rebuild the face or react, so their saturation is unsure, and a real face may go on reacting.", "rev-vdW-DF2": 323.0, "r²SCAN+rVV10": 323.0, "optB88-vdW": 323.0}, {"member": "tetragonal MoSi₂(112)", "note": "None up to 923 K in rev-vdW-DF2, r²SCAN+rVV10, optB88-vdW and RPBE. Any metal from the precursor by itself grows at this compound face's rates, though it would soon cover the face, so such growth may be false. The precursor's carbon has no sink in the model's main runs, so any that stays shuts the face, and limits the growth by assumption. A lack of deposition by the precursor alone, or a window's upper end, is therefore no sign that it's stable. In the other limit, if its carbon can also become graphite with no barrier, which may be too easy, the precursor alone first goes on depositing at 500 °C in rev-vdW-DF2. Only bare C atoms and chains become graphite, so any other fragments can jam the face, and delay that by over 100 K. Near or below the simulated amounts of N*, DFT's layers rebuild the face or react, so their saturation is unsure, and a real face may go on reacting."}], "agreement": {"margin": 25.0, "all methods but RPBE": {"on_each_member's_sign": {"agree": 7, "disagree": 0}, "on_each_pair's_order": {"agree": 0, "disagree": 0, "too_close_to_tell": 21}}, "all methods": {"on_each_member's_sign": {"agree": 7, "disagree": 0}, "on_each_pair's_order": {"agree": 0, "disagree": 0, "too_close_to_tell": 21}}, "r²SCAN+rVV10 against rev-vdW-DF2": {"on_each_member's_sign": {"agree": 7, "disagree": 0}, "on_each_pair's_order": {"agree": 0, "disagree": 0, "too_close_to_tell": 21}, "mean_difference": 3.57, "mean_absolute_difference_as_percent_of_the_mean_size": 1.1, "mean_absolute_difference_in_changes_between_members_as_percent_of_their_mean_size": null}, "optB88-vdW against rev-vdW-DF2": {"on_each_member's_sign": {"agree": 7, "disagree": 0}, "on_each_pair's_order": {"agree": 0, "disagree": 0, "too_close_to_tell": 21}, "mean_difference": 3.57, "mean_absolute_difference_as_percent_of_the_mean_size": 1.1, "mean_absolute_difference_in_changes_between_members_as_percent_of_their_mean_size": null}}}, {"quantity": "the lowest temperature at which the precursor by itself goes on depositing if its carbon can also become graphite with no barrier, in K", "methods_and_checks": ["Our own mean-field simulations of thermal ALD on one face of the film, every 25 °C from 50 to 650 °C, with rate constants from plane-wave DFT: rev-vdW-DF2's structures and vibrations, and each functional's single points. Doses are 10 Pa of the precursor for 2 s and 100 Pa of each co-reactant for 10 s. optB88-vdW is close kin to rev-vdW-DF2, and RPBE has no dispersion, which can give a molecule a false barrier to landing. The model has only the film's own surface and buries free carbon only where a quantity says so, so it can miss the decomposition that ends a real window. It assumes that by-products never return, so that an uphill cycle can run, that a dose of Si or B limits itself, and that just one layer of a compound film can react in a cycle, and mixes freely. It also assumes that H and a co-reactant's own species don't crowd the precursor's, though in DFT's layers they do. Many windows rest on that, so a note gives rev-vdW-DF2's value with shared crowding where it differs. Each cycle has its own list of steps, whose choice can change a carbon-bearing precursor's growth hundreds of times, and decide whether there is any. A full layer can jam, since a step's products need their whole size in it, which can give a false lack of growth. Growth can be very sensitive to those sizes: making one residue 7% smaller cut one cycle's a hundredfold, and giving fragments that differ only in H their own sizes, in place of one, moved some onsets by over 200 K, in several functionals alike. Growth counts as the film's where it's near its composition, the precursor doesn't go on depositing with its residues, and no one foreign solid stays favoured, with over one atom a nm² of its foreign elements on the face, through all the doses (in unlimited growth, the precursor's) of the last cycle, or of most of the last ones where they swing. One usually is after some dose, so a real film may be impure. Growth doesn't count as self-limited where a longer dose of the precursor, or of a co-reactant with Al or Zn, was found to raise the deposit steeply, to several layers. All four functionals put every checked deposition from a halide, a carbonyl or RuO4 too far uphill, by about half of its enthalpy's mean size, so a lack of growth, or etching, may be false even where they agree. This model missed our pass mark against published processes (70% of each outcome right, and temperatures within 50 K, better than guessing their median and 75% in order). So did an earlier version, whose cases guided its changes. It ran at its own doses, on flat faces, and is fitted to no case, but wasn't built blind to any. Growth counted, self-limited or not, at any temperature that the paper tried, unless one foreign solid stayed favoured. The figures are rev-vdW-DF2's. Its new cases are too few for a pass. Of 6 processes that grew the metal, it grew it in 3, but all of those are just old cases with one more dose. In 6 that grew an oxide or a nitride, it grew no metal, but nothing else either. For 7 precursors, its temperatures of decomposition were a mean 219 K from the published ones (42% of the absolute temperature; +162 K with its sign), or 120 K (23%; +40 K) if their carbon can become graphite, against 85 K for guessing their median. Many of the published ones are only upper bounds, and one is disputed. On the old cases, which are no test of the changes, it grew the metal in 19 of the 24 that did (RPBE in 4, and rev-vdW-DF2 in 2 if every adsorbate crowds every other), and wrongly in 3 of the 11 that didn't. It was off by 78 K (16%; +58 K) in 18 lowest reported temperatures of growth, against 47 K for guessing, and by 267 K (50%; +255 K) in 8 of decomposition, or 126 K (24%; +37 K) with graphite, against 86 K. Temperatures outside 50 to 650 °C count as those ends, and without graphite 9 of the 15 precursors didn't decompose below 650 °C. Most of the processes that grew the metal burn the ligands of Ru, Rh or Ir, and none confirms the model's growth from a chloride, or of a silicide or an aluminide. The model also missed our pass mark on published processes for Co, Cu, Ni, Pt, W and four nitrides, with no silicide or aluminide among them. They were listed beforehand, but the model was then changed after runs on closely related cycles, and a few weren't calculated. In rev-vdW-DF2 it grew the metal in 13 of 15 that did (7 if every adsorbate crowds every other, and 4 in RPBE), though two of those were only a Cu precursor's own decomposition. The count stayed at 13 until more of nitrogen's steps were added, which made it 14, but that came after these results had been seen, so the gain is no test. It grew the metal in just 2 of 12 more that had been set aside as poorer tests. It grew a conducting nitride in 2 of 10 that did, and only from 450 °C. Of 28 that gave an oxide, another nitride or nothing, it wrongly grew the conductor in 11 (4 with that crowding), and nothing in 14. With O₂ or O₃ as the only co-reactant, all 12 processes of Co, Cu, Ni and W really gave oxides, but it gave the metal in 7. It was off by a mean 122 K (23% of the absolute temperature; +89 K with its sign) in 11 lowest reported temperatures of growth, most of all on the nitrides, against 79 K for guessing their median. In 11 temperatures of decomposition, many only bounds and none on Cu or Ni, it was off by 264 K (51%; +264 K), or 135 K (26%; +84 K) with graphite, against 66 K. Those figures count as 650 °C the 2 that didn't grow below that, and the 7 that didn't decompose (1 with graphite)."], "members": [{"member": "Mo(110)", "note": "No temperature can be given in RPBE. The precursor's carbon has no sink in the model's main runs, so any that stays shuts the face, and limits the growth by assumption. A lack of deposition by the precursor alone, or a window's upper end, is therefore no sign that it's stable. In the other limit, if its carbon can also become graphite with no barrier, which may be too easy, the precursor alone first goes on depositing at 550 °C in rev-vdW-DF2. Only bare C atoms and chains become graphite, so any other fragments can jam the face, and delay that by over 100 K. Near or below the simulated amounts of C*, DFT's layers rebuild the face or react, so their saturation is unsure, and a real face may go on reacting.", "r²SCAN+rVV10": 873.0}, {"member": "Mo(111)", "note": "No temperature can be given in RPBE. The precursor's carbon has no sink in the model's main runs, so any that stays shuts the face, and limits the growth by assumption. A lack of deposition by the precursor alone, or a window's upper end, is therefore no sign that it's stable. In the other limit, if its carbon can also become graphite with no barrier, which may be too easy, the precursor alone first goes on depositing at 225 °C in rev-vdW-DF2. Only bare C atoms and chains become graphite, so any other fragments can jam the face, and delay that by over 100 K.", "rev-vdW-DF2": 498.0, "r²SCAN+rVV10": 523.0, "optB88-vdW": 523.0}, {"member": "Mo(321)", "note": "No temperature can be given in RPBE. With shared crowding, 573 K. In the model all sites are alike, and each fragment and top has the best place that was found, so on this face every site can act as the step's edge, and the terraces have no paths of their own. The precursor's carbon has no sink in the model's main runs, so any that stays shuts the face, and limits the growth by assumption. A lack of deposition by the precursor alone, or a window's upper end, is therefore no sign that it's stable. In the other limit, if its carbon can also become graphite with no barrier, which may be too easy, the precursor alone first goes on depositing at 325 °C in rev-vdW-DF2. Only bare C atoms and chains become graphite, so any other fragments can jam the face, and delay that by over 100 K. Near or below the simulated amounts of C*, DFT's layers rebuild the face or react, so their saturation is unsure, and a real face may go on reacting.", "rev-vdW-DF2": 598.0, "r²SCAN+rVV10": 598.0, "optB88-vdW": 598.0}, {"member": "Mo₃Si(110)", "note": "No temperature can be given in RPBE. Any metal from the precursor by itself grows at this compound face's rates, though it would soon cover the face, so such growth may be false. The precursor's carbon has no sink in the model's main runs, so any that stays shuts the face, and limits the growth by assumption. A lack of deposition by the precursor alone, or a window's upper end, is therefore no sign that it's stable. In the other limit, if its carbon can also become graphite with no barrier, which may be too easy, the precursor alone first goes on depositing at 250 °C in rev-vdW-DF2. Only bare C atoms and chains become graphite, so any other fragments can jam the face, and delay that by over 100 K. Near or below the simulated amounts of N*, DFT's layers rebuild the face or react, so their saturation is unsure, and a real face may go on reacting.", "rev-vdW-DF2": 523.0, "optB88-vdW": 573.0}, {"member": "Mo₅Si₃(110)", "note": "No temperature can be given in RPBE. Any metal from the precursor by itself grows at this compound face's rates, though it would soon cover the face, so such growth may be false. The precursor's carbon has no sink in the model's main runs, so any that stays shuts the face, and limits the growth by assumption. A lack of deposition by the precursor alone, or a window's upper end, is therefore no sign that it's stable. In the other limit, if its carbon can also become graphite with no barrier, which may be too easy, the precursor alone first goes on depositing at 475 °C in rev-vdW-DF2. Only bare C atoms and chains become graphite, so any other fragments can jam the face, and delay that by over 100 K. Near or below the simulated amounts of N*, DFT's layers rebuild the face or react, so their saturation is unsure, and a real face may go on reacting.", "rev-vdW-DF2": 748.0, "optB88-vdW": 798.0}, {"member": "hexagonal MoSi₂(10-11)", "note": "No temperature can be given in RPBE. Any metal from the precursor by itself grows at this compound face's rates, though it would soon cover the face, so such growth may be false. The precursor's carbon has no sink in the model's main runs, so any that stays shuts the face, and limits the growth by assumption. A lack of deposition by the precursor alone, or a window's upper end, is therefore no sign that it's stable. In the other limit, if its carbon can also become graphite with no barrier, which may be too easy, the precursor alone first goes on depositing at 550 °C in rev-vdW-DF2. Only bare C atoms and chains become graphite, so any other fragments can jam the face, and delay that by over 100 K. Near or below the simulated amounts of N*, DFT's layers rebuild the face or react, so their saturation is unsure, and a real face may go on reacting.", "r²SCAN+rVV10": 923.0}, {"member": "tetragonal MoSi₂(110)", "note": "No temperature can be given in RPBE. Any metal from the precursor by itself grows at this compound face's rates, though it would soon cover the face, so such growth may be false. The precursor's carbon has no sink in the model's main runs, so any that stays shuts the face, and limits the growth by assumption. A lack of deposition by the precursor alone, or a window's upper end, is therefore no sign that it's stable. In the other limit, if its carbon can also become graphite with no barrier, which may be too easy, the precursor alone first goes on depositing at 400 °C in rev-vdW-DF2. Only bare C atoms and chains become graphite, so any other fragments can jam the face, and delay that by over 100 K. Near or below the simulated amounts of N*, DFT's layers rebuild the face or react, so their saturation is unsure, and a real face may go on reacting.", "rev-vdW-DF2": 673.0, "r²SCAN+rVV10": 873.0, "optB88-vdW": 673.0}, {"member": "tetragonal MoSi₂(112)", "note": "No temperature can be given in RPBE. With shared crowding, 573 K. Any metal from the precursor by itself grows at this compound face's rates, though it would soon cover the face, so such growth may be false. The precursor's carbon has no sink in the model's main runs, so any that stays shuts the face, and limits the growth by assumption. A lack of deposition by the precursor alone, or a window's upper end, is therefore no sign that it's stable. In the other limit, if its carbon can also become graphite with no barrier, which may be too easy, the precursor alone first goes on depositing at 500 °C in rev-vdW-DF2. Only bare C atoms and chains become graphite, so any other fragments can jam the face, and delay that by over 100 K. Near or below the simulated amounts of N*, DFT's layers rebuild the face or react, so their saturation is unsure, and a real face may go on reacting.", "rev-vdW-DF2": 773.0, "r²SCAN+rVV10": 523.0, "optB88-vdW": 798.0}]}, {"quantity": "the width of the film's window of self-limited growth up to 400 °C, in K (25 for each temperature in it)", "methods_and_checks": ["Our own mean-field simulations of thermal ALD on one face of the film, every 25 °C from 50 to 650 °C, with rate constants from plane-wave DFT: rev-vdW-DF2's structures and vibrations, and each functional's single points. Doses are 10 Pa of the precursor for 2 s and 100 Pa of each co-reactant for 10 s. optB88-vdW is close kin to rev-vdW-DF2, and RPBE has no dispersion, which can give a molecule a false barrier to landing. The model has only the film's own surface and buries free carbon only where a quantity says so, so it can miss the decomposition that ends a real window. It assumes that by-products never return, so that an uphill cycle can run, that a dose of Si or B limits itself, and that just one layer of a compound film can react in a cycle, and mixes freely. It also assumes that H and a co-reactant's own species don't crowd the precursor's, though in DFT's layers they do. Many windows rest on that, so a note gives rev-vdW-DF2's value with shared crowding where it differs. Each cycle has its own list of steps, whose choice can change a carbon-bearing precursor's growth hundreds of times, and decide whether there is any. A full layer can jam, since a step's products need their whole size in it, which can give a false lack of growth. Growth can be very sensitive to those sizes: making one residue 7% smaller cut one cycle's a hundredfold, and giving fragments that differ only in H their own sizes, in place of one, moved some onsets by over 200 K, in several functionals alike. Growth counts as the film's where it's near its composition, the precursor doesn't go on depositing with its residues, and no one foreign solid stays favoured, with over one atom a nm² of its foreign elements on the face, through all the doses (in unlimited growth, the precursor's) of the last cycle, or of most of the last ones where they swing. One usually is after some dose, so a real film may be impure. Growth doesn't count as self-limited where a longer dose of the precursor, or of a co-reactant with Al or Zn, was found to raise the deposit steeply, to several layers. All four functionals put every checked deposition from a halide, a carbonyl or RuO4 too far uphill, by about half of its enthalpy's mean size, so a lack of growth, or etching, may be false even where they agree. This model missed our pass mark against published processes (70% of each outcome right, and temperatures within 50 K, better than guessing their median and 75% in order). So did an earlier version, whose cases guided its changes. It ran at its own doses, on flat faces, and is fitted to no case, but wasn't built blind to any. Growth counted, self-limited or not, at any temperature that the paper tried, unless one foreign solid stayed favoured. The figures are rev-vdW-DF2's. Its new cases are too few for a pass. Of 6 processes that grew the metal, it grew it in 3, but all of those are just old cases with one more dose. In 6 that grew an oxide or a nitride, it grew no metal, but nothing else either. For 7 precursors, its temperatures of decomposition were a mean 219 K from the published ones (42% of the absolute temperature; +162 K with its sign), or 120 K (23%; +40 K) if their carbon can become graphite, against 85 K for guessing their median. Many of the published ones are only upper bounds, and one is disputed. On the old cases, which are no test of the changes, it grew the metal in 19 of the 24 that did (RPBE in 4, and rev-vdW-DF2 in 2 if every adsorbate crowds every other), and wrongly in 3 of the 11 that didn't. It was off by 78 K (16%; +58 K) in 18 lowest reported temperatures of growth, against 47 K for guessing, and by 267 K (50%; +255 K) in 8 of decomposition, or 126 K (24%; +37 K) with graphite, against 86 K. Temperatures outside 50 to 650 °C count as those ends, and without graphite 9 of the 15 precursors didn't decompose below 650 °C. Most of the processes that grew the metal burn the ligands of Ru, Rh or Ir, and none confirms the model's growth from a chloride, or of a silicide or an aluminide. The model also missed our pass mark on published processes for Co, Cu, Ni, Pt, W and four nitrides, with no silicide or aluminide among them. They were listed beforehand, but the model was then changed after runs on closely related cycles, and a few weren't calculated. In rev-vdW-DF2 it grew the metal in 13 of 15 that did (7 if every adsorbate crowds every other, and 4 in RPBE), though two of those were only a Cu precursor's own decomposition. The count stayed at 13 until more of nitrogen's steps were added, which made it 14, but that came after these results had been seen, so the gain is no test. It grew the metal in just 2 of 12 more that had been set aside as poorer tests. It grew a conducting nitride in 2 of 10 that did, and only from 450 °C. Of 28 that gave an oxide, another nitride or nothing, it wrongly grew the conductor in 11 (4 with that crowding), and nothing in 14. With O₂ or O₃ as the only co-reactant, all 12 processes of Co, Cu, Ni and W really gave oxides, but it gave the metal in 7. It was off by a mean 122 K (23% of the absolute temperature; +89 K with its sign) in 11 lowest reported temperatures of growth, most of all on the nitrides, against 79 K for guessing their median. In 11 temperatures of decomposition, many only bounds and none on Cu or Ni, it was off by 264 K (51%; +264 K), or 135 K (26%; +84 K) with graphite, against 66 K. Those figures count as 650 °C the 2 that didn't grow below that, and the 7 that didn't decompose (1 with graphite)."], "members": [{"member": "Mo(110)", "note": "The precursor's carbon has no sink in the model's main runs, so any that stays shuts the face, and limits the growth by assumption. A lack of deposition by the precursor alone, or a window's upper end, is therefore no sign that it's stable. In the other limit, if its carbon can also become graphite with no barrier, which may be too easy, the precursor alone first goes on depositing at 550 °C in rev-vdW-DF2. Only bare C atoms and chains become graphite, so any other fragments can jam the face, and delay that by over 100 K. Near or below the simulated amounts of C*, DFT's layers rebuild the face or react, so their saturation is unsure, and a real face may go on reacting.", "rev-vdW-DF2": 0.0, "r²SCAN+rVV10": 0.0, "optB88-vdW": 0.0, "RPBE": 0.0}, {"member": "Mo(111)", "note": "The precursor's carbon has no sink in the model's main runs, so any that stays shuts the face, and limits the growth by assumption. A lack of deposition by the precursor alone, or a window's upper end, is therefore no sign that it's stable. In the other limit, if its carbon can also become graphite with no barrier, which may be too easy, the precursor alone first goes on depositing at 225 °C in rev-vdW-DF2. Only bare C atoms and chains become graphite, so any other fragments can jam the face, and delay that by over 100 K.", "rev-vdW-DF2": 0.0, "r²SCAN+rVV10": 0.0, "optB88-vdW": 0.0, "RPBE": 0.0}, {"member": "Mo(321)", "note": "In the model all sites are alike, and each fragment and top has the best place that was found, so on this face every site can act as the step's edge, and the terraces have no paths of their own. The precursor's carbon has no sink in the model's main runs, so any that stays shuts the face, and limits the growth by assumption. A lack of deposition by the precursor alone, or a window's upper end, is therefore no sign that it's stable. In the other limit, if its carbon can also become graphite with no barrier, which may be too easy, the precursor alone first goes on depositing at 325 °C in rev-vdW-DF2. Only bare C atoms and chains become graphite, so any other fragments can jam the face, and delay that by over 100 K. Near or below the simulated amounts of C*, DFT's layers rebuild the face or react, so their saturation is unsure, and a real face may go on reacting.", "rev-vdW-DF2": 0.0, "r²SCAN+rVV10": 0.0, "optB88-vdW": 0.0, "RPBE": 0.0}, {"member": "Mo₃Si(110)", "note": "Any metal from the precursor by itself grows at this compound face's rates, though it would soon cover the face, so such growth may be false. The precursor's carbon has no sink in the model's main runs, so any that stays shuts the face, and limits the growth by assumption. A lack of deposition by the precursor alone, or a window's upper end, is therefore no sign that it's stable. In the other limit, if its carbon can also become graphite with no barrier, which may be too easy, the precursor alone first goes on depositing at 250 °C in rev-vdW-DF2. Only bare C atoms and chains become graphite, so any other fragments can jam the face, and delay that by over 100 K. Near or below the simulated amounts of N*, DFT's layers rebuild the face or react, so their saturation is unsure, and a real face may go on reacting.", "rev-vdW-DF2": 0.0, "r²SCAN+rVV10": 0.0, "optB88-vdW": 0.0, "RPBE": 0.0}, {"member": "Mo₅Si₃(110)", "note": "Any metal from the precursor by itself grows at this compound face's rates, though it would soon cover the face, so such growth may be false. The precursor's carbon has no sink in the model's main runs, so any that stays shuts the face, and limits the growth by assumption. A lack of deposition by the precursor alone, or a window's upper end, is therefore no sign that it's stable. In the other limit, if its carbon can also become graphite with no barrier, which may be too easy, the precursor alone first goes on depositing at 475 °C in rev-vdW-DF2. Only bare C atoms and chains become graphite, so any other fragments can jam the face, and delay that by over 100 K. Near or below the simulated amounts of N*, DFT's layers rebuild the face or react, so their saturation is unsure, and a real face may go on reacting.", "rev-vdW-DF2": 0.0, "r²SCAN+rVV10": 0.0, "optB88-vdW": 0.0, "RPBE": 0.0}, {"member": "hexagonal MoSi₂(10-11)", "note": "Any metal from the precursor by itself grows at this compound face's rates, though it would soon cover the face, so such growth may be false. The precursor's carbon has no sink in the model's main runs, so any that stays shuts the face, and limits the growth by assumption. A lack of deposition by the precursor alone, or a window's upper end, is therefore no sign that it's stable. In the other limit, if its carbon can also become graphite with no barrier, which may be too easy, the precursor alone first goes on depositing at 550 °C in rev-vdW-DF2. Only bare C atoms and chains become graphite, so any other fragments can jam the face, and delay that by over 100 K. At 225 °C in r²SCAN+rVV10 the cycles don't settle, but swing, and their mean is given. Such swings need the model's uniform layer, and may not be real. Near or below the simulated amounts of N*, DFT's layers rebuild the face or react, so their saturation is unsure, and a real face may go on reacting.", "rev-vdW-DF2": 0.0, "r²SCAN+rVV10": 0.0, "optB88-vdW": 0.0, "RPBE": 0.0}, {"member": "tetragonal MoSi₂(110)", "note": "Any metal from the precursor by itself grows at this compound face's rates, though it would soon cover the face, so such growth may be false. The precursor's carbon has no sink in the model's main runs, so any that stays shuts the face, and limits the growth by assumption. A lack of deposition by the precursor alone, or a window's upper end, is therefore no sign that it's stable. In the other limit, if its carbon can also become graphite with no barrier, which may be too easy, the precursor alone first goes on depositing at 400 °C in rev-vdW-DF2. Only bare C atoms and chains become graphite, so any other fragments can jam the face, and delay that by over 100 K. Near or below the simulated amounts of N*, DFT's layers rebuild the face or react, so their saturation is unsure, and a real face may go on reacting.", "rev-vdW-DF2": 0.0, "r²SCAN+rVV10": 0.0, "optB88-vdW": 0.0, "RPBE": 0.0}, {"member": "tetragonal MoSi₂(112)", "note": "Any metal from the precursor by itself grows at this compound face's rates, though it would soon cover the face, so such growth may be false. The precursor's carbon has no sink in the model's main runs, so any that stays shuts the face, and limits the growth by assumption. A lack of deposition by the precursor alone, or a window's upper end, is therefore no sign that it's stable. In the other limit, if its carbon can also become graphite with no barrier, which may be too easy, the precursor alone first goes on depositing at 500 °C in rev-vdW-DF2. Only bare C atoms and chains become graphite, so any other fragments can jam the face, and delay that by over 100 K. Near or below the simulated amounts of N* and Si*, DFT's layers rebuild the face or react, so their saturation is unsure, and a real face may go on reacting.", "rev-vdW-DF2": 0.0, "r²SCAN+rVV10": 0.0, "optB88-vdW": 0.0, "RPBE": 0.0}], "agreement": {"margin": 25.0, "all methods but RPBE": {"on_each_member's_sign": {"agree": 0, "disagree": 0, "too_close_to_tell": 8}, "on_each_pair's_order": {"agree": 0, "disagree": 0, "too_close_to_tell": 28}}, "all methods": {"on_each_member's_sign": {"agree": 0, "disagree": 0, "too_close_to_tell": 8}, "on_each_pair's_order": {"agree": 0, "disagree": 0, "too_close_to_tell": 28}}, "r²SCAN+rVV10 against rev-vdW-DF2": {"on_each_member's_sign": {"agree": 0, "disagree": 0, "too_close_to_tell": 8}, "on_each_pair's_order": {"agree": 0, "disagree": 0, "too_close_to_tell": 28}, "mean_difference": 0.0, "mean_absolute_difference_as_percent_of_the_mean_size": null, "mean_absolute_difference_in_changes_between_members_as_percent_of_their_mean_size": null}, "optB88-vdW against rev-vdW-DF2": {"on_each_member's_sign": {"agree": 0, "disagree": 0, "too_close_to_tell": 8}, "on_each_pair's_order": {"agree": 0, "disagree": 0, "too_close_to_tell": 28}, "mean_difference": 0.0, "mean_absolute_difference_as_percent_of_the_mean_size": null, "mean_absolute_difference_in_changes_between_members_as_percent_of_their_mean_size": null}, "RPBE against rev-vdW-DF2": {"on_each_member's_sign": {"agree": 0, "disagree": 0, "too_close_to_tell": 8}, "on_each_pair's_order": {"agree": 0, "disagree": 0, "too_close_to_tell": 28}, "mean_difference": 0.0, "mean_absolute_difference_as_percent_of_the_mean_size": null, "mean_absolute_difference_in_changes_between_members_as_percent_of_their_mean_size": null}}}]}